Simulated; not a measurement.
{"material": "I-42d SiO₂(001) on Fm-3m NaCl(100)", "family": "junctions of semiconductors and insulators", "design": {"substrate": "NaCl", "film": "SiO2 I-42d", "fit": 1}, "method": "One abrupt interface between two stoichiometric slabs in vacuum, at 0 K, with the film strained to the substrate. Indices are on the axes of each space group's standard setting. Each crystal was relaxed beforehand in r²SCAN+rVV10 in VASP. The learned potential PET-MAD ranked its faces and endings, and with D3 chose the arrangement, and but for magnetic metals and some other magnets set the film's thinning and inner displacements and each slab's far face, which DFT holds as they are. r²SCAN+rVV10 in our DFT code (PAW, 480 eV, dipole correction) relaxed up to 6 Å on each side of the interface, and the same atoms of each slab alone, for up to three pairs of endings. The values are those of the pair with the highest work of separation less the cost of its two cuts, which is the potential's less what the bare slabs gain in DFT. Band edges are those of the unstrained bulk crystals in HSE06, plus any spin–orbit shift from r²SCAN in VASP, lined up by the atoms' potentials in each slab's middle, and followed to the interface along any field there.", "check_against_measurements": {"summary": "The valence offsets were compared with published measurements on 103 pairs, whatever face was measured, and the conduction offsets on 40, many of them derived from measured gaps. They were 0.91 and 0.93 eV off (root mean square). Half of the valence offsets were within 0.38 eV, but 19 missed by over 1 eV, and the worst by 3.9 eV. Sorted afterwards, those with a face that is said to be made neutral by a partly filled plane, or with a warning of a field, did no better than predicting no change, and those with a gap of over 6 eV were about 1.2 eV off. The work and the dipole are unchecked. About a fifth of the library was added after this comparison: most of its magnets, ordered alloys and semimetals, every crystal of over 24 atoms, and those with Pr, Nd or a noble gas.", "properties": {"valence offset": {"bar": "missed, with a mean error in a change of 0.92 eV, against a bar of 0.35 and 1.76 for predicting no change", "least_change_taken_as_resolved": "0.95 eV"}, "conduction offset": {"bar": "missed, with a mean error in a change of 0.70 eV, against a bar of 0.35 and 1.42 for predicting no change", "least_change_taken_as_resolved": "0.95 eV"}}}, "known_limit": "Our DFT code often warns that a k-mesh, which is shifted off Γ, lacks the crystal's symmetry. For 107 bulk crystals with that warning, the HSE06 gaps were within 0.1 eV of VASP's. Its effect on the slabs is untested.", "warnings": ["Nothing tests how far the two crystals would react in time, or whether this interface could be grown. Other faces, endings or oxygen contents can give very different values."], "caution": "Some of these results are doubtful; see the notes after them.", "substrate": {"formula": "NaCl", "space_group": "Fm-3m", "lattice_lengths_A": [5.551, 5.551, 5.551], "face": "(100)", "cells_in_the_ending": 1, "outer_planes_before_relaxing": "NaCl, NaCl at 2.8 Å", "on_the_relaxed_bare_face": "each element's outermost atom lies at a depth of 0.0 Å for Cl and 0.1 Å for Na", "hse06_gap_eV": 6.69, "r2scan_rvv10_gap_without_spin_orbit_coupling_eV": 6.02, "spin_orbit_coupling_included": false, "bare_ionisation_energy_eV": 7.54, "bare_electron_affinity_eV": 0.86}, "film": {"formula": "SiO2", "space_group": "I-42d", "lattice_lengths_A": [4.886, 4.886, 7.298], "face": "(001)", "cells_in_the_ending": 1, "outer_planes_before_relaxing": "O, Si at 0.9 Å, O₂ at 1.8 Å, Si at 2.7 Å (the cut goes through a plane of O₂, and leaves it partly filled, with O)", "on_the_relaxed_bare_face": "each element's outermost atom lies at a depth of 0.0 Å for O and 1.4 Å for Si", "note": "The lattice lengths are the unstrained crystal's, and the bare levels the strained film's.", "hse06_gap_eV": 7.83, "r2scan_rvv10_gap_without_spin_orbit_coupling_eV": 6.53, "spin_orbit_coupling_included": false, "bare_ionisation_energy_eV": 11.29, "bare_electron_affinity_eV": 3.46}, "fit": "5 cells of SiO₂(001) on 8 of NaCl(100), with [120] along [001], in 123.3 Å² and 262 atoms; the film is strained by +1.6% and +1.6% in the plane and −1.0% along its normal", "values": {"valence_offset_eV": -2.07, "conduction_offset_eV": -0.93, "work_of_separation_J_per_m2": 0.44, "shortest_distance_across_A": 2.08, "interface_dipole_eV": 1.67, "alignment": "staggered (type II), with the lower conduction edge in SiO₂ and the higher valence edge in NaCl"}, "standard_errors": {}, "definitions": {"valence_offset_eV": "The film's valence edge less the substrate's.", "conduction_offset_eV": "The film's conduction edge less the substrate's.", "work_of_separation_J_per_m2": "The energy to part the interface into two relaxed slabs, with the film still strained.", "shortest_distance_across_A": "The shortest distance between an atom of the substrate and one of the film.", "interface_dipole_eV": "How far joining raises the film's levels against the substrate's, from where a common vacuum level puts them."}, "search": ["the learned potential PET-MAD, with D3's dispersion, relaxed 32 placings, and has a work of separation of 0.54 J/m² for this one", "NaCl ends, before relaxing and in one cell of its face, in NaCl, NaCl at 2.8 Å", "SiO₂ ends, before relaxing and in one cell of its face, in O, Si at 0.9 Å, O₂ at 1.8 Å, Si at 2.7 Å (the cut goes through a plane of O₂, and leaves it partly filled, with O)"], "other_endings": [], "bonding": "shortest distance across 2.08 Å (Si–Cl, the film's atom first); contacts within 1.17 times their covalent radii and 0.7 Å of both atoms' shortest: Si–Cl 1.6 per nm² at 2.08–2.10 Å, O–Na 4.1 per nm² at 2.20–2.28 Å", "structure": {"cell_A": [[7.851, 7.851, 0.0], [-7.851, 7.851, 0.0], [0.0, 0.0, 50.4]], "symbols": "Na Cl Na Cl Na Cl Na Cl Na Cl Na Cl Na Cl Na Cl Na Cl Na Cl Na Cl Na Cl Na Cl Na Cl Na Cl Na Cl Na Cl Na Cl Na Cl Na Cl Na Cl Na Cl Na Cl Na Cl Na Cl Na Cl Na Cl Na Cl Na Cl Na Cl Na Cl Na Cl Na Cl Na Cl Na Cl Na Cl Na Cl Na Cl Na Cl Na Cl Na Cl Na Cl Na Cl Na Cl Na Cl Na Cl Na Cl Na Cl Na Cl Na Cl Na Cl Na Cl Na Cl Na Cl Na Cl Na Cl O Si O O Si O O Si O O Si O O Si O O Si O O Si O O Si O O Si O O Si O O Si O O Si O O Si O O Si O O Si O O Si O O Si O O Si O O Si O O Si O O Si O O Si O O Si O O Si O O Si O O Si O O Si O O Si O O Si O O Si O O Si O O Si O O Si O O Si O O Si O O Si O O Si O O Si O O Si O O Si O O Si O O Si O O Si O O Si O O Si O O Si O O Si O O Si O O Si O O Si O", "substrate_atoms": 112, "positions_from_the_learned_potential_A": [[0.0, 7.85, 6.88], [-1.96, 5.89, 6.77], [-1.95, 5.89, 9.59], [-3.92, 7.85, 9.62], [-3.93, 3.93, 12.38], [-1.96, 5.89, 12.38], [-1.96, 5.89, 15.16], [-0.0, 3.93, 15.16], [-3.93, 3.93, 17.93], [-1.96, 5.89, 17.93], [-2.02, 5.96, 20.81], [3.81, 11.82, 21.0], [-3.51, 4.08, 23.82], [-2.15, 6.2, 23.53], [0.0, 11.78, 6.88], [-1.96, 9.81, 6.77], [-1.95, 9.82, 9.59], [-3.92, 11.78, 9.62], [-3.93, 7.85, 12.38], [-1.96, 9.81, 12.38], [-1.96, 9.81, 15.16], [-0.0, 7.85, 15.16], [-3.93, 7.85, 17.93], [-1.96, 9.81, 17.93], [-1.99, 9.76, 20.66], [-3.96, 7.85, 20.65], [-3.66, 8.65, 24.61], [-1.63, 9.65, 23.23], [-3.92, 11.78, 6.88], [-5.89, 9.81, 6.77], [-5.88, 9.82, 9.59], [0.0, 3.92, 9.62], [0.0, 0.0, 12.38], [1.96, 1.96, 12.38], [1.96, 1.96, 15.16], [-3.93, 7.85, 15.16], [0.0, 0.0, 17.93], [1.96, 1.96, 17.93], [-5.9, 9.79, 20.81], [-0.01, 15.68, 20.77], [7.59, 7.94, 23.7], [1.85, 1.88, 23.56], [3.93, 7.85, 6.88], [1.97, 5.89, 6.77], [1.97, 5.89, 9.59], [0.0, 7.85, 9.62], [0.0, 3.93, 12.38], [1.96, 5.89, 12.38], [1.96, 5.89, 15.16], [3.93, 3.93, 15.16], [0.0, 3.93, 17.93], [1.96, 5.89, 17.93], [2.06, 5.85, 20.88], [-0.06, 3.96, 20.8], [-0.02, 3.87, 23.59], [2.12, 5.98, 23.82], [-3.92, 3.92, 6.88], [1.97, 9.81, 6.77], [1.97, 9.82, 9.59], [0.0, 11.78, 9.62], [0.0, 7.85, 12.38], [1.96, 9.81, 12.38], [1.96, 9.81, 15.16], [3.93, 7.85, 15.16], [0.0, 7.85, 17.93], [1.96, 9.81, 17.93], [2.02, 9.77, 20.61], [0.11, 7.81, 20.68], [0.05, 7.61, 23.4], [1.47, 9.84, 24.94], [-3.92, 7.85, 6.88], [-5.89, 5.89, 6.77], [-5.88, 5.89, 9.59], [-7.85, 7.85, 9.62], [0.0, 11.78, 12.38], [-5.89, 5.89, 12.38], [1.96, 13.74, 15.16], [-3.93, 3.93, 15.16], [0.0, 11.78, 17.93], [1.96, 13.74, 17.93], [-5.87, 5.98, 20.61], [0.14, 11.77, 20.76], [-0.23, 11.74, 23.49], [-5.43, 6.33, 25.11], [-7.85, 7.85, 6.88], [-1.96, 13.74, 6.77], [-1.95, 13.74, 9.59], [3.93, 7.85, 9.62], [3.93, 3.93, 12.38], [5.89, 5.89, 12.38], [5.89, 5.89, 15.16], [-0.0, 11.78, 15.16], [3.93, 3.93, 17.93], [-1.96, 13.74, 17.93], [5.82, 5.89, 20.64], [-3.94, 11.72, 20.71], [-3.92, 11.64, 23.77], [-1.98, 13.54, 23.22], [0.0, 3.92, 6.88], [-1.96, 1.96, 6.77], [-1.95, 1.97, 9.59], [-3.92, 3.92, 9.62], [3.93, 7.85, 12.38], [-1.96, 1.96, 12.38], [-1.96, 1.96, 15.16], [7.85, 7.85, 15.16], [3.93, 7.85, 17.93], [-1.96, 1.96, 17.93], [5.83, 9.78, 20.8], [3.9, 7.86, 20.65], [4.69, 7.43, 24.72], [5.59, 9.74, 23.51], [3.77, 6.4, 43.63], [4.73, 5.59, 42.79], [-3.29, 11.9, 42.41], [1.29, 7.72, 41.97], [1.58, 9.17, 41.3], [1.5, 4.53, 40.69], [5.19, 7.77, 40.13], [3.98, 8.64, 39.5], [3.03, 7.73, 38.58], [3.11, 5.1, 38.65], [3.06, 6.39, 37.68], [4.4, 6.47, 36.78], [1.73, 6.3, 36.78], [5.42, 5.6, 35.88], [4.55, 4.58, 34.97], [1.57, 8.2, 34.98], [1.49, 9.53, 34.07], [1.26, 4.9, 33.17], [4.87, 7.88, 33.17], [3.85, 8.74, 32.26], [3.1, 7.7, 31.28], [2.96, 5.08, 31.24], [2.96, 6.41, 30.32], [4.1, 6.21, 29.2], [1.6, 6.67, 29.46], [5.49, 5.59, 28.66], [-2.5, 12.46, 27.39], [1.07, 8.6, 27.59], [0.67, 10.01, 26.89], [6.74, 7.36, 25.67], [0.63, 12.68, 43.63], [1.59, 11.87, 42.79], [1.42, 10.33, 42.41], [6.0, 6.15, 41.97], [6.29, 7.6, 41.3], [-1.64, 10.81, 40.69], [-5.8, 6.2, 40.13], [-7.01, 7.07, 39.5], [-0.11, 14.01, 38.58], [-0.03, 11.38, 38.65], [-0.08, 12.67, 37.68], [1.26, 12.75, 36.78], [-1.41, 12.59, 36.78], [2.28, 11.88, 35.88], [1.41, 10.86, 34.97], [6.29, 6.63, 34.98], [6.2, 7.96, 34.07], [-1.88, 11.18, 33.17], [-6.12, 6.3, 33.17], [-7.14, 7.17, 32.26], [-0.22, 14.01, 31.44], [0.03, 11.33, 31.4], [-0.25, 12.67, 30.56], [0.94, 12.78, 29.48], [-1.69, 12.57, 29.86], [2.14, 12.14, 28.65], [1.58, 11.18, 27.49], [6.43, 6.84, 28.32], [7.15, 7.7, 27.12], [-6.93, 7.45, 27.45], [-5.65, 9.54, 43.63], [-4.69, 8.73, 42.79], [-4.86, 7.19, 42.41], [-0.28, 3.01, 41.97], [0.01, 4.46, 41.3], [-0.07, 15.53, 40.69], [-4.23, 10.91, 40.13], [2.41, 3.93, 39.5], [1.46, 3.02, 38.58], [-6.31, 8.24, 38.65], [1.49, 1.68, 37.68], [-5.02, 9.61, 36.78], [0.16, 1.59, 36.78], [-4.0, 8.74, 35.88], [-4.87, 7.72, 34.97], [0.0, 3.49, 34.98], [-0.08, 4.82, 34.07], [7.54, 8.04, 33.17], [-4.55, 11.02, 33.17], [2.28, 4.03, 32.26], [1.46, 2.95, 31.4], [-6.25, 8.14, 31.34], [1.42, 1.64, 30.49], [-5.32, 9.54, 29.32], [-0.07, 1.63, 29.87], [-3.98, 8.91, 28.68], [-4.38, 8.02, 27.35], [0.1, 3.72, 28.24], [-0.17, 4.71, 27.01], [-3.3, 10.6, 25.67], [-0.94, 7.97, 43.63], [0.02, 7.16, 42.79], [-0.15, 5.62, 42.41], [-3.42, 9.29, 41.97], [-3.13, 10.74, 41.3], [-3.21, 6.1, 40.69], [0.48, 9.34, 40.13], [-0.73, 10.21, 39.5], [-1.68, 9.3, 38.58], [-1.6, 6.67, 38.65], [-1.65, 7.96, 37.68], [-0.31, 8.04, 36.78], [-2.98, 7.88, 36.78], [0.71, 7.17, 35.88], [-0.16, 6.15, 34.97], [-3.14, 9.77, 34.98], [-3.22, 11.1, 34.07], [-3.45, 6.47, 33.17], [0.16, 9.45, 33.17], [-0.86, 10.31, 32.26], [-1.71, 9.31, 31.33], [-1.59, 6.66, 31.38], [-1.83, 7.96, 30.46], [-0.71, 7.95, 29.31], [-3.29, 7.92, 29.77], [0.53, 7.36, 28.49], [0.04, 6.23, 27.42], [-2.94, 10.04, 28.27], [-2.47, 10.89, 26.94], [-0.85, 10.42, 26.8], [-2.51, 3.26, 43.63], [-1.55, 2.45, 42.79], [6.13, 8.76, 42.41], [2.86, 12.43, 41.97], [-4.7, 6.03, 41.3], [3.07, 9.24, 40.69], [-1.09, 4.63, 40.13], [-2.3, 5.5, 39.5], [-3.25, 4.59, 38.58], [4.68, 9.81, 38.65], [-3.22, 3.25, 37.68], [-1.88, 3.33, 36.78], [3.3, 11.02, 36.78], [-0.86, 2.46, 35.88], [6.12, 9.29, 34.97], [-4.71, 5.06, 34.98], [-4.79, 6.39, 34.07], [2.83, 9.61, 33.17], [-1.41, 4.73, 33.17], [-2.43, 5.6, 32.26], [-3.2, 4.6, 31.27], [4.6, 9.81, 31.31], [4.52, 11.12, 30.37], [-2.17, 3.13, 29.25], [3.13, 11.27, 29.56], [-0.83, 2.43, 28.7], [-1.04, 1.43, 27.48], [-5.0, 5.56, 27.91], [-5.49, 6.88, 27.13], [-0.66, 4.25, 25.65]], "relaxed_positions_A": [[0.0, 7.85, 6.88], [-1.96, 5.89, 6.77], [-1.95, 5.89, 9.59], [-3.92, 7.85, 9.62], [-3.93, 3.93, 12.38], [-1.96, 5.89, 12.38], [-1.96, 5.89, 15.16], [0.0, 3.93, 15.16], [-3.93, 3.93, 17.93], [-1.96, 5.89, 17.93], [-2.01, 5.96, 20.8], [3.82, 11.81, 20.98], [-3.52, 4.06, 23.76], [-2.18, 6.2, 23.55], [0.0, 11.78, 6.88], [-1.96, 9.81, 6.77], [-1.95, 9.82, 9.59], [-3.92, 11.78, 9.62], [-3.93, 7.85, 12.38], [-1.96, 9.81, 12.38], [-1.96, 9.81, 15.16], [0.0, 7.85, 15.16], [-3.93, 7.85, 17.93], [-1.96, 9.81, 17.93], [-1.99, 9.76, 20.65], [-3.96, 7.84, 20.65], [-3.64, 8.62, 24.62], [-1.65, 9.65, 23.23], [-3.92, 11.78, 6.88], [-5.89, 9.81, 6.77], [-5.88, 9.82, 9.59], [0.0, 3.92, 9.62], [0.0, 0.0, 12.38], [1.96, 1.96, 12.38], [1.96, 1.96, 15.16], [-3.93, 7.85, 15.16], [0.0, 0.0, 17.93], [1.96, 1.96, 17.93], [-5.89, 9.79, 20.81], [-0.0, 15.67, 20.79], [7.63, 7.92, 23.72], [1.88, 1.85, 23.58], [3.93, 7.85, 6.88], [1.97, 5.89, 6.77], [1.97, 5.89, 9.59], [0.0, 7.85, 9.62], [0.0, 3.93, 12.38], [1.96, 5.89, 12.38], [1.96, 5.89, 15.16], [3.93, 3.93, 15.16], [0.0, 3.93, 17.93], [1.96, 5.89, 17.93], [2.06, 5.85, 20.86], [-0.05, 3.95, 20.82], [0.01, 3.87, 23.6], [2.12, 5.97, 23.83], [-3.92, 3.92, 6.88], [1.97, 9.81, 6.77], [1.97, 9.82, 9.59], [0.0, 11.78, 9.62], [0.0, 7.85, 12.38], [1.96, 9.81, 12.38], [1.96, 9.81, 15.16], [3.93, 7.85, 15.16], [0.0, 7.85, 17.93], [1.96, 9.81, 17.93], [2.02, 9.75, 20.59], [0.1, 7.81, 20.7], [0.03, 7.59, 23.41], [1.44, 9.78, 24.95], [-3.92, 7.85, 6.88], [-5.89, 5.89, 6.77], [-5.88, 5.89, 9.59], [-7.85, 7.85, 9.62], [0.0, 11.78, 12.38], [-5.89, 5.89, 12.38], [1.96, 13.74, 15.16], [-3.93, 3.93, 15.16], [0.0, 11.78, 17.93], [1.96, 13.74, 17.93], [-5.87, 5.97, 20.59], [0.15, 11.76, 20.76], [-0.18, 11.7, 23.46], [-5.46, 6.33, 25.15], [-7.85, 7.85, 6.88], [-1.96, 13.74, 6.77], [-1.95, 13.74, 9.59], [3.93, 7.85, 9.62], [3.93, 3.93, 12.38], [5.89, 5.89, 12.38], [5.89, 5.89, 15.16], [0.0, 11.78, 15.16], [3.93, 3.93, 17.93], [-1.96, 13.74, 17.93], [5.83, 5.88, 20.65], [-3.94, 11.72, 20.73], [-3.88, 11.63, 23.77], [-1.92, 13.52, 23.24], [0.0, 3.92, 6.88], [-1.96, 1.96, 6.77], [-1.95, 1.97, 9.59], [-3.92, 3.92, 9.62], [3.93, 7.85, 12.38], [-1.96, 1.96, 12.38], [-1.96, 1.96, 15.16], [7.85, 7.85, 15.16], [3.93, 7.85, 17.93], [-1.96, 1.96, 17.93], [5.85, 9.78, 20.8], [3.91, 7.86, 20.66], [4.68, 7.41, 24.7], [5.63, 9.73, 23.53], [3.78, 6.42, 43.63], [4.74, 5.6, 42.79], [-3.28, 11.91, 42.41], [1.29, 7.74, 41.96], [1.58, 9.19, 41.29], [1.5, 4.55, 40.68], [5.19, 7.79, 40.13], [3.99, 8.66, 39.5], [3.03, 7.75, 38.57], [3.11, 5.12, 38.64], [3.07, 6.4, 37.68], [4.4, 6.48, 36.78], [1.73, 6.32, 36.78], [5.42, 5.62, 35.87], [4.56, 4.6, 34.97], [1.58, 8.21, 34.97], [1.5, 9.54, 34.07], [1.26, 4.91, 33.16], [4.87, 7.89, 33.16], [3.85, 8.76, 32.26], [3.11, 7.71, 31.28], [2.97, 5.1, 31.24], [2.94, 6.43, 30.32], [4.06, 6.23, 29.18], [1.56, 6.69, 29.51], [5.47, 5.6, 28.67], [-2.52, 12.47, 27.42], [1.07, 8.63, 27.63], [0.69, 10.02, 26.89], [6.74, 7.34, 25.69], [0.64, 12.7, 43.63], [1.6, 11.88, 42.79], [1.43, 10.34, 42.41], [6.0, 6.17, 41.96], [6.3, 7.61, 41.29], [-1.64, 10.83, 40.68], [-5.8, 6.22, 40.13], [-7.0, 7.09, 39.5], [-0.11, 14.03, 38.57], [-0.03, 11.4, 38.64], [-0.07, 12.68, 37.68], [1.26, 12.76, 36.78], [-1.41, 12.6, 36.78], [2.28, 11.9, 35.87], [1.42, 10.88, 34.97], [6.29, 6.64, 34.97], [6.21, 7.97, 34.07], [-1.88, 11.19, 33.16], [-6.12, 6.32, 33.16], [-7.14, 7.19, 32.26], [-0.19, 14.02, 31.41], [0.03, 11.36, 31.4], [-0.27, 12.68, 30.54], [0.86, 12.73, 29.4], [-1.74, 12.6, 29.91], [2.13, 12.14, 28.64], [1.65, 11.18, 27.44], [6.42, 6.85, 28.34], [7.14, 7.7, 27.14], [-6.94, 7.45, 27.5], [-5.64, 9.56, 43.63], [-4.69, 8.74, 42.79], [-4.85, 7.2, 42.41], [-0.28, 3.03, 41.96], [0.01, 4.47, 41.29], [-0.07, 15.54, 40.68], [-4.23, 10.93, 40.13], [2.42, 3.95, 39.5], [1.46, 3.04, 38.57], [-6.31, 8.26, 38.64], [1.5, 1.69, 37.68], [-5.02, 9.62, 36.78], [0.16, 1.61, 36.78], [-4.0, 8.76, 35.87], [-4.86, 7.74, 34.97], [0.01, 3.5, 34.97], [-0.07, 4.83, 34.07], [7.54, 8.05, 33.16], [-4.55, 11.03, 33.16], [2.28, 4.05, 32.26], [1.46, 2.97, 31.41], [-6.25, 8.17, 31.34], [1.4, 1.67, 30.49], [-5.33, 9.57, 29.32], [-0.09, 1.67, 29.89], [-3.99, 8.92, 28.69], [-4.38, 8.03, 27.37], [0.06, 3.75, 28.25], [-0.17, 4.73, 27.01], [-3.28, 10.58, 25.69], [-0.93, 7.99, 43.63], [0.02, 7.17, 42.79], [-0.14, 5.63, 42.41], [-3.42, 9.31, 41.96], [-3.13, 10.76, 41.29], [-3.21, 6.12, 40.68], [0.48, 9.36, 40.13], [-0.72, 10.23, 39.5], [-1.68, 9.32, 38.57], [-1.6, 6.69, 38.64], [-1.64, 7.97, 37.68], [-0.31, 8.05, 36.78], [-2.98, 7.89, 36.78], [0.71, 7.19, 35.87], [-0.15, 6.17, 34.97], [-3.13, 9.78, 34.97], [-3.21, 11.11, 34.07], [-3.45, 6.48, 33.16], [0.16, 9.46, 33.16], [-0.86, 10.33, 32.26], [-1.69, 9.33, 31.32], [-1.58, 6.68, 31.38], [-1.84, 7.98, 30.46], [-0.75, 7.94, 29.28], [-3.32, 7.94, 29.8], [0.52, 7.37, 28.5], [0.07, 6.24, 27.41], [-2.93, 10.05, 28.3], [-2.45, 10.89, 26.96], [-0.83, 10.46, 26.86], [-2.5, 3.28, 43.63], [-1.55, 2.46, 42.79], [6.14, 8.77, 42.41], [2.86, 12.45, 41.96], [-4.7, 6.04, 41.29], [3.07, 9.26, 40.68], [-1.09, 4.65, 40.13], [-2.29, 5.52, 39.5], [-3.25, 4.61, 38.57], [4.68, 9.83, 38.64], [-3.21, 3.26, 37.68], [-1.88, 3.34, 36.78], [3.3, 11.03, 36.78], [-0.86, 2.48, 35.87], [6.13, 9.31, 34.97], [-4.7, 5.07, 34.97], [-4.78, 6.4, 34.07], [2.83, 9.62, 33.16], [-1.41, 4.75, 33.16], [-2.43, 5.62, 32.26], [-3.19, 4.61, 31.27], [4.61, 9.83, 31.32], [4.51, 11.13, 30.37], [-2.21, 3.13, 29.23], [3.09, 11.29, 29.61], [-0.85, 2.44, 28.7], [-1.04, 1.43, 27.49], [-5.0, 5.58, 27.96], [-5.5, 6.89, 27.15], [-0.68, 4.27, 25.66]], "largest_force_eV_per_A": 0.057}, "notes_on_the_results": {"warnings": ["Alone, the slab of SiO₂ has states deep in its gap, as a face that isn't fully reconstructed does. Its bare levels, the dipole and the work may therefore be far from a real surface's, and so may the line-up where the crystals hardly bond.", "The joined cell has rearranged, moving an atom of Cl in NaCl by 1.8 Å and an atom of O in SiO₂ by 2.1 Å, and another search could end elsewhere.", "The crystals have begun to react or mix, and the values include that. These atoms have lost at least half of their shortest bonds to their own crystal, and are bonded to the other: 1 Cl of NaCl (from Na to Si).", "Alone, the slab of SiO₂ has rearranged, moving an atom of O by 2.8 Å. Its bare levels are that slab's, and the work is measured against it."]}, "run_times": ["structure search with the learned potential PET-MAD and D3 (262 atoms): 865 s on 16 vCPUs (AMD EPYC).", "r²SCAN+rVV10 potentials and edges of a bulk crystal in our DFT code, 2 runs (2 to 6 atoms): 4 to 6 s each on 16 vCPUs (AMD EPYC).", "HSE06 band edges of a bulk crystal in our DFT code, 2 runs (2 to 6 atoms): 5 to 8 s each on 16 vCPUs (AMD EPYC, Intel Xeon).", "r²SCAN+rVV10 relaxation of a slab in our DFT code, 3 runs (112 to 262 atoms): 49 to 729 s each on 16 vCPUs (Intel Xeon).", "r²SCAN+rVV10 single point of a slab in our DFT code, 3 runs (112 to 262 atoms): 57 to 235 s each on 16 vCPUs (Intel Xeon)."]}